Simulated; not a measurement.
{"material": "C2/c Y₂SiO₅(20-1) on C2/m ZnV₂O₆(10-1)", "family": "junctions of semiconductors and insulators", "design": {"substrate": "ZnV2O6", "film": "Y2SiO5", "fit": 1}, "method": "One abrupt interface between two stoichiometric slabs in vacuum, at 0 K, with the film strained to the substrate. Indices are on the axes of each space group's standard setting. Each crystal was relaxed beforehand in r²SCAN+rVV10 in VASP. The learned potential PET-MAD ranked its faces and endings, and with D3 chose the arrangement, and but for magnetic metals and some other magnets set the film's thinning and inner displacements and each slab's far face, which DFT holds as they are. r²SCAN+rVV10 in our DFT code (PAW, 480 eV, dipole correction) relaxed up to 6 Å on each side of the interface, and the same atoms of each slab alone, for up to three pairs of endings. The values are those of the pair with the highest work of separation less the cost of its two cuts, which is the potential's less what the bare slabs gain in DFT. Band edges are those of the unstrained bulk crystals in HSE06, plus any spin–orbit shift from r²SCAN in VASP, lined up by the atoms' potentials in each slab's middle, and followed to the interface along any field there.", "check_against_measurements": {"summary": "The valence offsets were compared with published measurements on 103 pairs, whatever face was measured, and the conduction offsets on 40, many of them derived from measured gaps. They were 0.91 and 0.93 eV off (root mean square). Half of the valence offsets were within 0.38 eV, but 19 missed by over 1 eV, and the worst by 3.9 eV. Sorted afterwards, those with a face that is said to be made neutral by a partly filled plane, or with a warning of a field, did no better than predicting no change, and those with a gap of over 6 eV were about 1.2 eV off. The work and the dipole are unchecked. About a fifth of the library was added after this comparison: most of its magnets, ordered alloys and semimetals, every crystal of over 24 atoms, and those with Pr, Nd or a noble gas.", "properties": {"valence offset": {"bar": "missed, with a mean error in a change of 0.92 eV, against a bar of 0.35 and 1.76 for predicting no change", "least_change_taken_as_resolved": "0.95 eV"}, "conduction offset": {"bar": "missed, with a mean error in a change of 0.70 eV, against a bar of 0.35 and 1.42 for predicting no change", "least_change_taken_as_resolved": "0.95 eV"}}}, "known_limit": "Our DFT code often warns that a k-mesh, which is shifted off Γ, lacks the crystal's symmetry. For 107 bulk crystals with that warning, the HSE06 gaps were within 0.1 eV of VASP's. Its effect on the slabs is untested.", "warnings": ["Only those faces of Y₂SiO₅ that have small cells were tried, so it may have one of lower energy.", "Nothing tests how far the two crystals would react in time, or whether this interface could be grown. Other faces, endings or oxygen contents can give very different values."], "caution": "Some of these results are doubtful; see the notes after them.", "substrate": {"formula": "ZnV2O6", "space_group": "C2/m", "lattice_lengths_A": [9.21, 3.495, 6.505], "face": "(10-1)", "cells_in_the_ending": 1, "outer_planes_before_relaxing": "O, O at 0.4 Å, VO at 0.9 Å, ZnV at 1.3 Å", "on_the_relaxed_bare_face": "each element's outermost atom lies at a depth of 0.0 Å for O, 0.7 Å for V and 1.1 Å for Zn", "hse06_gap_eV": 3.58, "r2scan_rvv10_gap_without_spin_orbit_coupling_eV": 2.41, "spin_orbit_coupling_included": true, "bare_ionisation_energy_eV": 8.52, "bare_electron_affinity_eV": 4.94}, "film": {"formula": "Y2SiO5", "space_group": "C2/c", "lattice_lengths_A": [14.412, 6.704, 10.377], "face": "(20-1)", "cells_in_the_ending": 1, "outer_planes_before_relaxing": "O, YO at 1.0 Å, YSiO₂ at 1.5 Å, O at 1.6 Å", "on_the_relaxed_bare_face": "each element's outermost atom lies at a depth of 0.0 Å for O, 0.9 Å for Y and 1.1 Å for Si", "note": "The lattice lengths are the unstrained crystal's, and the bare levels the strained film's.", "hse06_gap_eV": 6.56, "r2scan_rvv10_gap_without_spin_orbit_coupling_eV": 5.42, "spin_orbit_coupling_included": true, "bare_ionisation_energy_eV": 7.47, "bare_electron_affinity_eV": 0.9}, "fit": "1 cell of Y₂SiO₅(20-1) on 2 of ZnV₂O₆(10-1), with [010] along [010], in 62.8 Å² and 204 atoms; the film is strained by +4.3% and +0.4% in the plane and −1.3% along its normal", "values": {"valence_offset_eV": 0.06, "conduction_offset_eV": 3.04, "work_of_separation_J_per_m2": 1.24, "shortest_distance_across_A": 1.77, "interface_dipole_eV": -1.0, "alignment": "between types I and II, as the two valence edges are nearly level"}, "standard_errors": {}, "definitions": {"valence_offset_eV": "The film's valence edge less the substrate's.", "conduction_offset_eV": "The film's conduction edge less the substrate's.", "work_of_separation_J_per_m2": "The energy to part the interface into two relaxed slabs, with the film still strained.", "shortest_distance_across_A": "The shortest distance between an atom of the substrate and one of the film.", "interface_dipole_eV": "How far joining raises the film's levels against the substrate's, from where a common vacuum level puts them."}, "search": ["the learned potential PET-MAD, with D3's dispersion, relaxed 32 placings, and has a work of separation of 1.23 J/m² for this one", "ZnV₂O₆ ends, before relaxing and in one cell of its face, in O, O at 0.4 Å, VO at 0.9 Å, ZnV at 1.3 Å", "Y₂SiO₅ ends, before relaxing and in one cell of its face, in O, YO at 1.0 Å, YSiO₂ at 1.5 Å, O at 1.6 Å"], "other_endings": [], "bonding": "shortest distance across 1.77 Å (O–V, the film's atom first); contacts within 1.17 times their covalent radii and 0.7 Å of both atoms' shortest: O–V 1.6 per nm² at 1.77 Å, O–Zn 1.6 per nm² at 1.94 Å, Y–O 8.0 per nm² at 2.32–2.76 Å", "structure": {"cell_A": [[-6.991, 0.0, 0.0], [-3.495, -8.976, 0.0], [0.0, 0.0, 51.84]], "symbols": "O O O V Zn V O O O O O O V Zn V O O O O O O V Zn V O O O O O O V Zn V O O O O O O V Zn V O O O O O O V Zn V O O O O O O V Zn V O O O O O O V Zn V O O O O O O V Zn V O O O O O O V Zn V O O O O O O V Zn V O O O O O O V Zn V O O O O O Y O Si Y O O O O Y Si O Y O O O O Y O Si Y O O O O Y Si O Y O O O O Y O Si Y O O O O Y Si O Y O O O O Y O Si Y O O O O Y Si O Y O O O O Y O Si Y O O O O Y Si O Y O O O O Y O Si Y O O O O Y Si O Y O O", "substrate_atoms": 108, "positions_from_the_learned_potential_A": [[-5.21, -3.11, 6.64], [-3.5, -5.03, 6.78], [-5.19, -0.44, 7.17], [-5.36, -4.98, 7.31], [-3.5, -7.76, 7.69], [-5.21, -1.93, 7.85], [-5.23, -6.8, 7.43], [-3.48, -2.13, 8.44], [-5.34, -4.46, 8.87], [-6.98, -8.48, 9.51], [-5.23, -1.63, 9.92], [-7.01, -6.02, 10.45], [-6.99, -1.83, 10.47], [-5.24, -4.72, 10.76], [-3.5, -7.6, 10.94], [-3.5, -3.4, 11.02], [-5.25, -7.78, 11.49], [-3.5, -0.88, 11.88], [-5.24, -5.16, 12.63], [-3.5, -7.24, 13.01], [-5.24, -2.62, 13.49], [-5.24, -7.39, 13.56], [-3.5, -1.31, 13.79], [-5.24, -4.2, 14.02], [-5.24, -8.97, 14.1], [-3.5, -4.35, 14.57], [-5.24, -6.43, 14.95], [-6.99, -1.74, 15.7], [-5.24, -3.81, 16.08], [-6.99, -8.16, 16.56], [-6.99, -3.96, 16.64], [-5.24, -6.86, 16.87], [-3.5, -0.77, 17.1], [-3.5, -5.55, 17.17], [-5.24, -0.93, 17.65], [-3.5, -3.0, 18.03], [-5.24, -7.28, 18.78], [-3.51, -0.52, 19.19], [-5.39, -4.82, 19.68], [-5.28, -0.57, 19.74], [-3.05, -3.51, 19.76], [-5.26, -6.37, 20.21], [-5.47, -2.07, 20.35], [-3.45, -6.48, 20.74], [-5.26, -8.53, 21.0], [-7.08, -4.05, 22.18], [-5.16, -5.86, 22.27], [-7.42, -1.59, 23.14], [-6.91, -6.01, 22.96], [-1.82, -0.12, 22.86], [-3.56, -2.82, 22.93], [-3.65, -8.05, 23.06], [-4.88, -3.31, 23.8], [-4.0, -6.02, 24.59], [-1.71, -3.11, 6.64], [-6.99, -5.03, 6.78], [-1.69, -0.44, 7.17], [-8.86, -4.98, 7.31], [-6.99, -7.76, 7.69], [-1.72, -1.93, 7.85], [-8.72, -6.8, 7.43], [-6.97, -2.13, 8.44], [-1.85, -4.46, 8.87], [-3.48, -8.48, 9.51], [-1.74, -1.63, 9.92], [-3.51, -6.02, 10.45], [-3.49, -1.83, 10.47], [-8.73, -4.72, 10.76], [-6.99, -7.6, 10.94], [-7.0, -3.4, 11.02], [-8.74, -7.78, 11.49], [-6.99, -0.88, 11.88], [-8.74, -5.16, 12.63], [-6.99, -7.24, 13.01], [-1.75, -2.62, 13.49], [-8.74, -7.39, 13.56], [-6.99, -1.31, 13.79], [-1.75, -4.2, 14.02], [-8.74, -8.97, 14.1], [-6.99, -4.35, 14.57], [-8.74, -6.43, 14.95], [-3.5, -1.74, 15.7], [-1.75, -3.81, 16.08], [-3.5, -8.16, 16.56], [-3.5, -3.96, 16.64], [-8.74, -6.86, 16.87], [-6.99, -0.77, 17.1], [-6.99, -5.55, 17.17], [-1.75, -0.93, 17.65], [-6.99, -3.0, 18.03], [-8.74, -7.28, 18.78], [-6.98, -0.3, 19.12], [-8.55, -4.82, 19.76], [-1.72, -0.56, 19.66], [-6.93, -3.52, 20.11], [-8.72, -6.45, 20.22], [-1.56, -2.12, 20.26], [-7.01, -6.56, 20.87], [-8.72, -8.52, 21.1], [-3.53, -3.72, 21.54], [-8.81, -6.13, 22.68], [-3.54, -1.11, 22.77], [-3.58, -6.41, 22.98], [-8.39, -8.58, 23.06], [-7.37, -3.15, 23.65], [-6.58, -7.61, 23.42], [-2.19, -3.4, 23.95], [-6.9, -5.26, 24.43], [-1.88, -1.37, 45.2], [-5.94, -6.27, 44.71], [-3.8, -5.67, 44.27], [-3.8, -7.94, 44.25], [-1.58, -2.44, 44.05], [-5.98, -8.45, 44.14], [-4.77, -0.12, 43.93], [-2.18, -3.97, 44.27], [-8.97, -6.57, 43.27], [-2.41, -1.74, 42.78], [-4.64, -2.28, 43.22], [-9.45, -8.14, 43.34], [-7.02, -2.67, 43.47], [-7.17, -5.22, 43.23], [-4.87, -4.51, 42.84], [-6.48, -7.29, 42.21], [-9.96, -8.7, 41.9], [-5.05, -2.29, 41.2], [-7.43, -1.67, 41.08], [-7.2, -4.34, 40.92], [-6.22, -7.69, 40.66], [-4.87, -4.52, 40.58], [-2.71, -5.31, 40.44], [-2.13, -0.21, 40.45], [-2.06, -2.8, 39.96], [-5.11, -6.67, 40.06], [-9.91, -7.52, 39.93], [-8.51, -4.33, 39.9], [-7.58, -7.71, 39.71], [-3.9, -1.36, 39.57], [-6.27, -0.76, 39.33], [-4.6, -3.38, 38.68], [-8.09, -4.81, 38.4], [-9.76, -7.43, 37.76], [-7.39, -6.84, 37.52], [-4.08, -0.49, 37.38], [-5.01, -3.86, 37.19], [-6.42, -0.68, 37.15], [-1.61, -1.52, 37.03], [-5.55, -5.4, 37.12], [-5.69, -7.96, 36.47], [-6.13, -2.86, 36.56], [-8.32, -3.71, 36.44], [-2.74, -0.52, 36.41], [-3.66, -3.9, 36.22], [-3.85, -6.53, 36.07], [-8.47, -5.93, 35.84], [-10.14, -8.55, 35.19], [-3.15, -1.0, 34.91], [-1.48, -3.63, 34.26], [-3.85, -3.03, 34.03], [-3.67, -5.65, 33.88], [-6.24, -0.05, 33.69], [-8.32, -5.85, 33.66], [-6.14, -6.69, 33.54], [-5.69, -1.59, 33.63], [-5.56, -4.15, 32.98], [-8.61, -8.03, 33.07], [-6.42, -8.87, 32.95], [-5.01, -5.69, 32.91], [-0.59, -0.09, 32.73], [-7.4, -2.72, 32.58], [-2.77, -2.12, 32.34], [-8.09, -4.74, 31.7], [-4.6, -6.17, 31.42], [-6.27, -8.79, 30.77], [-3.9, -8.19, 30.54], [-7.57, -1.84, 30.39], [-8.55, -5.22, 30.21], [-2.92, -2.04, 30.16], [-5.1, -2.9, 30.13], [-9.05, -6.77, 30.21], [-5.62, -0.37, 29.66], [-2.74, -4.26, 29.65], [-4.89, -5.05, 29.46], [-6.19, -1.88, 29.49], [-7.23, -5.22, 29.2], [-7.37, -7.87, 29.12], [-5.03, -7.22, 28.85], [-3.09, -0.85, 28.26], [-6.48, -2.3, 27.95], [-5.07, -4.95, 27.18], [-7.31, -4.36, 26.99], [-7.12, -7.13, 26.87], [-2.64, -1.44, 26.82], [-4.87, -7.2, 26.69], [-9.67, -7.92, 27.21], [-2.11, -2.98, 27.01], [-9.03, -5.58, 26.2], [-1.5, -0.45, 26.16], [-6.16, -1.01, 26.15], [-8.62, -7.16, 26.19], [-4.01, -1.71, 25.96], [-3.67, -4.03, 25.76], [-6.84, -2.93, 25.33], [-8.76, -8.19, 24.94]], "relaxed_positions_A": [[-5.21, -3.11, 6.64], [-3.5, -5.03, 6.78], [-5.19, -0.44, 7.17], [-5.36, -4.98, 7.31], [-3.5, -7.76, 7.69], [-5.21, -1.93, 7.85], [-5.23, -6.8, 7.43], [-3.48, -2.13, 8.44], [-5.34, -4.46, 8.87], [-6.98, -8.48, 9.51], [-5.23, -1.63, 9.92], [-7.01, -6.02, 10.45], [-6.99, -1.83, 10.47], [-5.24, -4.72, 10.76], [-3.5, -7.6, 10.94], [-3.5, -3.4, 11.02], [-5.25, -7.78, 11.49], [-3.5, -0.88, 11.88], [-5.24, -5.16, 12.63], [-3.5, -7.24, 13.01], [-5.24, -2.62, 13.49], [-5.24, -7.39, 13.56], [-3.5, -1.31, 13.79], [-5.24, -4.2, 14.02], [-5.24, -8.97, 14.1], [-3.5, -4.35, 14.57], [-5.24, -6.43, 14.95], [-6.99, -1.74, 15.7], [-5.24, -3.81, 16.08], [-6.99, -8.16, 16.56], [-6.99, -3.96, 16.64], [-5.24, -6.86, 16.87], [-3.5, -0.77, 17.1], [-3.5, -5.55, 17.17], [-5.24, -0.93, 17.65], [-3.5, -3.0, 18.03], [-5.24, -7.28, 18.78], [-3.5, -0.51, 19.19], [-5.38, -4.8, 19.67], [-5.28, -0.58, 19.74], [-3.06, -3.49, 19.77], [-5.26, -6.35, 20.2], [-5.45, -2.08, 20.36], [-3.45, -6.45, 20.73], [-5.25, -8.53, 21.0], [-7.09, -4.03, 22.18], [-5.18, -5.85, 22.25], [-7.41, -1.56, 23.17], [-6.92, -5.99, 22.94], [-1.81, -0.1, 22.89], [-3.55, -2.82, 22.92], [-3.66, -8.01, 23.06], [-4.89, -3.29, 23.78], [-3.98, -5.96, 24.54], [-1.71, -3.11, 6.64], [-6.99, -5.03, 6.78], [-1.69, -0.44, 7.17], [-8.86, -4.98, 7.31], [-6.99, -7.76, 7.69], [-1.72, -1.93, 7.85], [-8.72, -6.8, 7.43], [-6.97, -2.13, 8.44], [-1.85, -4.46, 8.87], [-3.48, -8.48, 9.51], [-1.74, -1.63, 9.92], [-3.51, -6.02, 10.45], [-3.49, -1.83, 10.47], [-8.73, -4.72, 10.76], [-6.99, -7.6, 10.94], [-7.0, -3.4, 11.02], [-8.74, -7.78, 11.49], [-6.99, -0.88, 11.88], [-8.74, -5.16, 12.63], [-6.99, -7.24, 13.01], [-1.75, -2.62, 13.49], [-8.74, -7.39, 13.56], [-6.99, -1.31, 13.79], [-1.75, -4.2, 14.02], [-8.74, -8.97, 14.1], [-6.99, -4.35, 14.57], [-8.74, -6.43, 14.95], [-3.5, -1.74, 15.7], [-1.75, -3.81, 16.08], [-3.5, -8.16, 16.56], [-3.5, -3.96, 16.64], [-8.74, -6.86, 16.87], [-6.99, -0.77, 17.1], [-6.99, -5.55, 17.17], [-1.75, -0.93, 17.65], [-6.99, -3.0, 18.03], [-8.74, -7.28, 18.78], [-6.98, -0.32, 19.13], [-8.55, -4.8, 19.73], [-1.72, -0.55, 19.67], [-6.92, -3.5, 20.11], [-8.71, -6.43, 20.21], [-1.56, -2.11, 20.27], [-7.0, -6.55, 20.83], [-8.72, -8.53, 21.11], [-3.5, -3.75, 21.55], [-8.79, -6.12, 22.62], [-3.52, -1.11, 22.74], [-3.58, -6.37, 22.94], [-8.38, -8.59, 23.06], [-7.37, -3.13, 23.65], [-6.59, -7.61, 23.4], [-2.18, -3.35, 23.96], [-6.93, -5.26, 24.42], [-1.89, -1.37, 45.19], [-5.95, -6.28, 44.69], [-3.81, -5.68, 44.26], [-3.8, -7.95, 44.24], [-1.59, -2.44, 44.04], [-5.99, -8.46, 44.13], [-4.78, -0.13, 43.91], [-2.19, -3.98, 44.26], [-8.98, -6.57, 43.26], [-2.42, -1.75, 42.77], [-4.65, -2.28, 43.21], [-9.45, -8.15, 43.32], [-7.03, -2.68, 43.46], [-7.18, -5.22, 43.22], [-4.88, -4.52, 42.83], [-6.49, -7.3, 42.2], [-9.97, -8.71, 41.88], [-5.06, -2.3, 41.19], [-7.44, -1.68, 41.07], [-7.2, -4.34, 40.91], [-6.23, -7.7, 40.65], [-4.88, -4.52, 40.57], [-2.72, -5.31, 40.43], [-2.14, -0.21, 40.44], [-2.07, -2.8, 39.95], [-5.12, -6.68, 40.04], [-9.92, -7.52, 39.92], [-8.51, -4.34, 39.89], [-7.59, -7.72, 39.7], [-3.91, -1.37, 39.55], [-6.28, -0.77, 39.32], [-4.61, -3.39, 38.67], [-8.1, -4.82, 38.39], [-9.77, -7.44, 37.75], [-7.4, -6.84, 37.51], [-4.09, -0.49, 37.36], [-5.01, -3.87, 37.17], [-6.43, -0.69, 37.14], [-1.62, -1.53, 37.01], [-5.56, -5.4, 37.11], [-5.7, -7.97, 36.46], [-6.14, -2.87, 36.55], [-8.33, -3.71, 36.43], [-2.75, -0.53, 36.39], [-3.67, -3.91, 36.21], [-3.86, -6.53, 36.06], [-8.48, -5.94, 35.82], [-10.15, -8.56, 35.18], [-3.16, -1.01, 34.9], [-1.49, -3.63, 34.25], [-3.86, -3.03, 34.01], [-3.68, -5.65, 33.87], [-6.25, -0.06, 33.68], [-8.33, -5.85, 33.65], [-6.15, -6.69, 33.52], [-5.7, -1.59, 33.62], [-5.57, -4.16, 32.96], [-8.62, -8.03, 33.06], [-6.43, -8.88, 32.93], [-5.02, -5.69, 32.9], [-0.6, -0.09, 32.71], [-7.4, -2.72, 32.57], [-2.78, -2.12, 32.33], [-8.1, -4.74, 31.68], [-4.61, -6.17, 31.41], [-6.28, -8.79, 30.76], [-3.91, -8.2, 30.52], [-7.58, -1.85, 30.38], [-8.56, -5.22, 30.2], [-2.93, -2.04, 30.16], [-5.11, -2.91, 30.11], [-9.07, -6.76, 30.19], [-5.62, -0.38, 29.64], [-2.74, -4.26, 29.63], [-4.89, -5.06, 29.47], [-6.2, -1.88, 29.48], [-7.23, -5.22, 29.2], [-7.38, -7.88, 29.11], [-5.04, -7.23, 28.84], [-3.08, -0.84, 28.24], [-6.5, -2.3, 27.94], [-5.08, -4.96, 27.17], [-7.33, -4.37, 27.01], [-7.13, -7.13, 26.86], [-2.65, -1.43, 26.8], [-4.87, -7.2, 26.7], [-9.68, -7.94, 27.19], [-2.12, -2.97, 26.98], [-9.06, -5.59, 26.2], [-1.51, -0.45, 26.12], [-6.18, -1.01, 26.13], [-8.63, -7.16, 26.19], [-4.03, -1.7, 25.94], [-3.7, -4.01, 25.76], [-6.82, -2.96, 25.33], [-8.78, -8.19, 24.92]], "largest_force_eV_per_A": 0.053}, "notes_on_the_results": {"warnings": ["The crystals have begun to react or mix, and the values include that. These atoms have lost at least half of their shortest bonds to their own crystal, and are bonded to the other: 1 O of ZnV₂O₆ (from V to Y)."]}, "run_times": ["structure search with the learned potential PET-MAD and D3 (204 atoms): 468 s on 16 vCPUs (Intel Xeon).", "r²SCAN+rVV10 potentials and edges of a bulk crystal in our DFT code, 2 runs (9 to 32 atoms): 8 to 22 s each on 16 vCPUs (AMD EPYC, Intel Xeon).", "HSE06 band edges of a bulk crystal in our DFT code (9 atoms): 9 s on 16 vCPUs (AMD EPYC).", "HSE06 band edges of a bulk crystal in our DFT code (32 atoms): 7 s on 60 vCPUs (AMD EPYC).", "r²SCAN+rVV10 relaxation of a slab in our DFT code, 3 runs (96 to 204 atoms): 71 to 983 s each on 16 vCPUs (AMD EPYC, Intel Xeon).", "r²SCAN+rVV10 single point of a slab in our DFT code, 3 runs (96 to 204 atoms): 59 to 323 s each on 16 vCPUs (AMD EPYC, Intel Xeon)."]}